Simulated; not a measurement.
{"series": "Sb clusters on monolayer 1T-PtSe₂", "what_changes": "the number of atoms", "about": "These values are gathered from the members' own records, and the series may have further members that aren't given here. A pair of members is compared in the methods that have both. The methods disagree on it if two put it in opposite orders, each by more than any stated margin, and it's otherwise too close to tell if one is within that margin. Signs are counted likewise. A percentage is null where the mean size is within the margin. Agreement between methods doesn't show that they're right.", "quantities": [{"quantity": "heaped less flat, for the whole cluster (positive if flat is lower), in eV", "methods_and_checks": ["Slab DFT in our DFT code, on the lowest flat and heaped clusters that a search with learned potentials and DFT found. Each semilocal method relaxed those, and any hybrid's or VASP's values are single points. A positive binding is a gain. One that breaks or much stretches a bond of the slab counts as reacted, and is used only where no other was found, or where most clusters react. A cluster is heaped if an atom sits on top of others, or stands over 1.2 Å above one and clearly further from the slab, so an upright one counts. Any other is called flat, and can be tilted, puckered or even three-dimensional. Either may be a saddle. This method missed our own marks against measurements. In r²SCAN+rVV10, dimers' binding on metals had a median error of 47% (0.09 eV; always guessing the measured median gives 34%), too strong in 6 of 14, with the right sign in 10 of 11 changes over 0.1 eV. Lone atoms' binding, nearly all on metals, had a median error of 26% (0.53 eV; always guessing the measured median gives 15%), too strong in 21 of 26, with the right sign in 48 of 62 changes over 0.1 eV. Whether the flat cluster of six is the lower gave the observed wetting in 50 of 59 pairs, and wrongly said 'wets' in 9 and 'does not wet' in 0, while guessing that metals alone are wetted gets 50. No nitride, silica or passivated face was among these. The search can miss a form's lowest cluster, and the slab, its mesh or a sheet's cell can be too small. A search of twice the effort from another seed, on 25 random pairs whose surface mostly stays intact, ended over 0.1 eV lower for 8 of 129 structures and as much higher for 1 (by at most 1.2 eV, or 11% of that one's binding against free atoms). It found 6 forms that the first hadn't, and missed 3. With a denser mesh (and a metal one layer thicker) or a wider sheet, the binding per atom of 12 clusters of four against free atoms moved by at most 0.09 eV (2%). Heaped less flat moved by at most 0.11 eV (10% of its mean size), but for one case whose new search missed the lowest heap, by 2.0 eV."], "members": [{"member": "2 atoms", "note": "Its own record lists doubts.", "r²SCAN+rVV10": 0.22, "PBEsol": 0.3, "rev-vdW-DF2": 0.23, "HSE06+D3(BJ)": 0.36}, {"member": "3 atoms", "note": "Its own record lists doubts.", "r²SCAN+rVV10": 0.81, "PBEsol": 0.79, "rev-vdW-DF2": 0.79}, {"member": "4 atoms", "note": "Its own record lists doubts.", "r²SCAN+rVV10": -1.57, "PBEsol": -1.35, "rev-vdW-DF2": -1.31, "HSE06+D3(BJ)": -1.36}, {"member": "5 atoms", "note": "Its flat form's atoms differ in height by 1.1 Å, so that form isn't a level layer. Its own record lists doubts.", "r²SCAN+rVV10": -1.01, "PBEsol": -0.9, "rev-vdW-DF2": -0.8}, {"member": "6 atoms", "note": "Its flat form's atoms differ in height by 1.1 Å, so that form isn't a level layer. Its own record lists doubts.", "r²SCAN+rVV10": -1.81, "rev-vdW-DF2": -1.55, "HSE06+D3(BJ)": -1.67}], "agreement": {"margin": 0.05, "all methods": {"on_each_member's_sign": {"agree": 5, "disagree": 0}, "on_each_pair's_order": {"agree": 10, "disagree": 0}}, "rev-vdW-DF2 against r²SCAN+rVV10": {"on_each_member's_sign": {"agree": 5, "disagree": 0}, "on_each_pair's_order": {"agree": 10, "disagree": 0}, "mean_difference": 0.144, "mean_absolute_difference_as_percent_of_the_mean_size": 14.0, "mean_absolute_difference_in_changes_between_members_as_percent_of_their_mean_size": 11.5}, "PBEsol against r²SCAN+rVV10": {"on_each_member's_sign": {"agree": 4, "disagree": 0}, "on_each_pair's_order": {"agree": 6, "disagree": 0}, "mean_difference": 0.0975, "mean_absolute_difference_as_percent_of_the_mean_size": 11.9, "mean_absolute_difference_in_changes_between_members_as_percent_of_their_mean_size": 9.0}, "HSE06+D3(BJ) against r²SCAN+rVV10": {"on_each_member's_sign": {"agree": 3, "disagree": 0}, "on_each_pair's_order": {"agree": 3, "disagree": 0}, "mean_difference": 0.163, "mean_absolute_difference_as_percent_of_the_mean_size": 13.6, "mean_absolute_difference_in_changes_between_members_as_percent_of_their_mean_size": 3.4}}}, {"quantity": "binding of the last atom, against a lone adatom, in eV", "methods_and_checks": ["Slab DFT in our DFT code, on the lowest flat and heaped clusters that a search with learned potentials and DFT found. Each semilocal method relaxed those, and any hybrid's or VASP's values are single points. A positive binding is a gain. One that breaks or much stretches a bond of the slab counts as reacted, and is used only where no other was found, or where most clusters react. A cluster is heaped if an atom sits on top of others, or stands over 1.2 Å above one and clearly further from the slab, so an upright one counts. Any other is called flat, and can be tilted, puckered or even three-dimensional. Either may be a saddle. This method missed our own marks against measurements. In r²SCAN+rVV10, dimers' binding on metals had a median error of 47% (0.09 eV; always guessing the measured median gives 34%), too strong in 6 of 14, with the right sign in 10 of 11 changes over 0.1 eV. Lone atoms' binding, nearly all on metals, had a median error of 26% (0.53 eV; always guessing the measured median gives 15%), too strong in 21 of 26, with the right sign in 48 of 62 changes over 0.1 eV. Whether the flat cluster of six is the lower gave the observed wetting in 50 of 59 pairs, and wrongly said 'wets' in 9 and 'does not wet' in 0, while guessing that metals alone are wetted gets 50. No nitride, silica or passivated face was among these. The search can miss a form's lowest cluster, and the slab, its mesh or a sheet's cell can be too small. A search of twice the effort from another seed, on 25 random pairs whose surface mostly stays intact, ended over 0.1 eV lower for 8 of 129 structures and as much higher for 1 (by at most 1.2 eV, or 11% of that one's binding against free atoms). It found 6 forms that the first hadn't, and missed 3. With a denser mesh (and a metal one layer thicker) or a wider sheet, the binding per atom of 12 clusters of four against free atoms moved by at most 0.09 eV (2%). Heaped less flat moved by at most 0.11 eV (10% of its mean size), but for one case whose new search missed the lowest heap, by 2.0 eV."], "members": [{"member": "2 atoms", "note": "Its own record lists doubts.", "r²SCAN+rVV10": 2.1, "PBEsol": 2.28, "rev-vdW-DF2": 2.22, "HSE06+D3(BJ)": 2.18}, {"member": "3 atoms", "note": "Its own record lists doubts.", "r²SCAN+rVV10": 2.11, "PBEsol": 2.1, "rev-vdW-DF2": 2.04}, {"member": "4 atoms", "note": "Its own record lists doubts.", "r²SCAN+rVV10": 2.95, "PBEsol": 2.83, "rev-vdW-DF2": 2.71}, {"member": "5 atoms", "note": "Its flat form's atoms differ in height by 1.1 Å, so that form isn't a level layer. Its own record lists doubts.", "r²SCAN+rVV10": 1.35, "PBEsol": 1.44, "rev-vdW-DF2": 1.36}, {"member": "6 atoms", "note": "Its flat form's atoms differ in height by 1.1 Å, so that form isn't a level layer. Its own record lists doubts.", "r²SCAN+rVV10": 2.09, "PBEsol": 2.3, "rev-vdW-DF2": 2.04}], "agreement": {"margin": 0.05, "all methods": {"on_each_member's_sign": {"agree": 5, "disagree": 0}, "on_each_pair's_order": {"agree": 7, "disagree": 0, "too_close_to_tell": 3}}, "PBEsol against r²SCAN+rVV10": {"on_each_member's_sign": {"agree": 5, "disagree": 0}, "on_each_pair's_order": {"agree": 7, "disagree": 0, "too_close_to_tell": 3}, "mean_difference": 0.07, "mean_absolute_difference_as_percent_of_the_mean_size": 5.8, "mean_absolute_difference_in_changes_between_members_as_percent_of_their_mean_size": 26.4}, "rev-vdW-DF2 against r²SCAN+rVV10": {"on_each_member's_sign": {"agree": 5, "disagree": 0}, "on_each_pair's_order": {"agree": 7, "disagree": 0, "too_close_to_tell": 3}, "mean_difference": -0.046, "mean_absolute_difference_as_percent_of_the_mean_size": 4.6, "mean_absolute_difference_in_changes_between_members_as_percent_of_their_mean_size": 24.8}}}]}